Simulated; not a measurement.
{"formula": "Ta3CoAl2N", "space_group": "Fd-3m", "property": "orbital make-up of the electronic states", "method": {"name": "r²SCAN, with Löwdin's projections of the states", "program": "our DFT code", "known_error": "In our tests on 61 crystals, our DFT code and VASP agreed within 0.05 eV on a centre and 1 point on a share nine times in ten, but another choice of orbitals often changes a share by 10 to 60% of itself, and typically moves a centre by 0.1 eV, or by 0.3 for an early metal's d and 0.7 for a metal's p."}, "notes": ["Our DFT code projects the states on free atoms' orbitals, made orthogonal by Löwdin's method, and our own script averages over energy, so counts and shares are approximate.", "A shell's centre is the mean energy of the middle 80% of its filled states, over all its element's atoms, and its marks are the means around their 10% and 90% points. Its count includes its share of the bonds, so a formally empty shell has one too.", "What a shell has below the lowest energy that is counted, as in the 2s bands of N, O and F, is left out, so its count can be short.", "Energies are from the Fermi level, and states are counted down to −12 eV. A shell may have gaps between its marks, so its centre is a mean and needn't be a level. Weight in a distant band can pull a mark far out, and the centre too.", "Densities of states are of both spins, and are converged to about 5%, except beside narrow peaks and in dips. Those at the Fermi level are averaged over about 0.1 eV, so beside a steep edge they take in its tail.", "The rest of the states lies in shells that aren't named, such as most elements' outer s, or in no orbital, as between the atoms. Most metals' empty p shells aren't projected on, so their neighbours' counts and shares take in part of that weight.", "These states are calculated without spin–orbit coupling, which would split Ta 5d.", "The remaining notes are on the crystal's structure and ground state.", "r²SCAN can give a metal moments that are too large, or that the real one lacks, and can choose the wrong order."], "values": {"filled_shells": {"Ta 5d": {"electrons_per_atom": 3.9, "centre_eV": -3.05, "lower_mark_eV": -6.9, "upper_mark_eV": -0.7}, "Co 3d": {"electrons_per_atom": 7.9, "centre_eV": -2.1, "lower_mark_eV": -3.7, "upper_mark_eV": -0.7}, "Al 3p": {"electrons_per_atom": 2.4, "centre_eV": -3.73, "lower_mark_eV": -7.6, "upper_mark_eV": -1.2}, "N 2p": {"electrons_per_atom": 4.0, "centre_eV": -6.65, "lower_mark_eV": -8.2, "upper_mark_eV": -4.2}}, "states_at_the_fermi_level_per_eV_per_atom": 0.47, "mean_states_per_eV_per_atom_in_ranges_from_the_fermi_level": {"−1.5 to 0 eV": 0.56, "−0.3 to 0 eV": 0.48, "0 to 0.3 eV": 0.51, "0 to 1.5 eV": 0.48}, "shares_at_the_fermi_level_percent": {"Ta 5d": 55, "Co 3d": 31, "Al 3p": 6, "N 2p": 3, "the rest": 5}, "states_at_the_fermi_level_per_eV_per_atom_of_its_element": {"Ta 5d": 0.6, "Co 3d": 1.02, "Al 3p": 0.096, "N 2p": 0.11}}, "structure": {"origin_choice": 2, "cell": {"a": 11.476}, "sites": [["Ta", "48f", 0.4353, 0.125, 0.125], ["Co", "16c", 0, 0, 0], ["Al", "32e", 0.2071, 0.2071, 0.2071], ["N", "16d", 0.5, 0.5, 0.5]], "relaxed_in": "r²SCAN", "starting_structure": "a guess, made by putting other elements into another crystal's structure, and relaxing or resizing it with learned potentials"}, "ground_state": {"method": "r²SCAN", "program": "our DFT code", "energy_above_hull_meV_per_atom": 0, "magnetic_order": "antiferromagnetic"}, "notes_on_the_results": {"notes": ["Within 1.5 eV of the Fermi level the density of states, per eV and atom and averaged over about 0.1 eV, is highest (0.97) at the lower end of that range. Within 1.5 eV of the Fermi level it is lowest (0.36) at −0.55 eV."]}, "run_times": {"this_property": ["Our DFT code, r²SCAN single point with density of states (56 atoms, 75 k-points, 384-point k-mesh for the density of states, spin-polarised): 12 min on 16 vCPUs (AMD EPYC)."]}}